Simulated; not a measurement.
{"series": "Pt clusters on bare θ-TaN(0001), ending in Ta", "what_changes": "the number of atoms", "about": "These values are gathered from the members' own records, and the series may have further members that aren't given here. A pair of members is compared in the methods that have both. The methods disagree on it if two put it in opposite orders, each by more than any stated margin, and it's otherwise too close to tell if one is within that margin. Signs are counted likewise. A percentage is null where the mean size is within the margin. Agreement between methods doesn't show that they're right.", "quantities": [{"quantity": "binding of the last atom, against a lone adatom, in eV", "methods_and_checks": ["Slab DFT in our DFT code, on the lowest flat and heaped clusters that a search with learned potentials and DFT found. Each semilocal method relaxed those, and any hybrid's or VASP's values are single points. A positive binding is a gain. One that breaks or much stretches a bond of the slab counts as reacted, and is used only where no other was found, or where most clusters react. A cluster is heaped if an atom sits on top of others, or stands over 1.2 Å above one and clearly further from the slab, so an upright one counts. Any other is called flat, and can be tilted, puckered or even three-dimensional. Either may be a saddle. This method missed our own marks against measurements. In r²SCAN+rVV10, dimers' binding on metals had a median error of 47% (0.09 eV; always guessing the measured median gives 34%), too strong in 6 of 14, with the right sign in 10 of 11 changes over 0.1 eV. Lone atoms' binding, nearly all on metals, had a median error of 26% (0.53 eV; always guessing the measured median gives 15%), too strong in 21 of 26, with the right sign in 48 of 62 changes over 0.1 eV. Whether the flat cluster of six is the lower gave the observed wetting in 50 of 59 pairs, and wrongly said 'wets' in 9 and 'does not wet' in 0, while guessing that metals alone are wetted gets 50. No nitride, silica or passivated face was among these. The search can miss a form's lowest cluster, and the slab, its mesh or a sheet's cell can be too small. A search of twice the effort from another seed, on 25 random pairs whose surface mostly stays intact, ended over 0.1 eV lower for 8 of 129 structures and as much higher for 1 (by at most 1.2 eV, or 11% of that one's binding against free atoms). It found 6 forms that the first hadn't, and missed 3. With a denser mesh (and a metal one layer thicker) or a wider sheet, the binding per atom of 12 clusters of four against free atoms moved by at most 0.09 eV (2%). Heaped less flat moved by at most 0.11 eV (10% of its mean size), but for one case whose new search missed the lowest heap, by 2.0 eV."], "members": [{"member": "2 atoms", "note": "Its own record lists doubts.", "PBEsol": -0.11, "RPBE": -0.23}, {"member": "3 atoms", "note": "Its own record lists doubts.", "PBEsol": 0.06, "RPBE": -0.09}, {"member": "4 atoms", "note": "Its own record lists doubts.", "PBEsol": 0.02, "RPBE": -0.12}, {"member": "5 atoms", "note": "Its own record lists doubts.", "PBEsol": 0.0, "RPBE": -0.14}, {"member": "6 atoms", "note": "Its own record lists doubts.", "PBEsol": -0.33, "RPBE": -0.95}]}, {"quantity": "energy per atom over the bulk metal, in eV", "methods_and_checks": ["Slab DFT in our DFT code, on the lowest flat and heaped clusters that a search with learned potentials and DFT found. Each semilocal method relaxed those, and any hybrid's or VASP's values are single points. A positive binding is a gain. One that breaks or much stretches a bond of the slab counts as reacted, and is used only where no other was found, or where most clusters react. A cluster is heaped if an atom sits on top of others, or stands over 1.2 Å above one and clearly further from the slab, so an upright one counts. Any other is called flat, and can be tilted, puckered or even three-dimensional. Either may be a saddle. This method missed our own marks against measurements. In r²SCAN+rVV10, dimers' binding on metals had a median error of 47% (0.09 eV; always guessing the measured median gives 34%), too strong in 6 of 14, with the right sign in 10 of 11 changes over 0.1 eV. Lone atoms' binding, nearly all on metals, had a median error of 26% (0.53 eV; always guessing the measured median gives 15%), too strong in 21 of 26, with the right sign in 48 of 62 changes over 0.1 eV. Whether the flat cluster of six is the lower gave the observed wetting in 50 of 59 pairs, and wrongly said 'wets' in 9 and 'does not wet' in 0, while guessing that metals alone are wetted gets 50. No nitride, silica or passivated face was among these. The search can miss a form's lowest cluster, and the slab, its mesh or a sheet's cell can be too small. A search of twice the effort from another seed, on 25 random pairs whose surface mostly stays intact, ended over 0.1 eV lower for 8 of 129 structures and as much higher for 1 (by at most 1.2 eV, or 11% of that one's binding against free atoms). It found 6 forms that the first hadn't, and missed 3. With a denser mesh (and a metal one layer thicker) or a wider sheet, the binding per atom of 12 clusters of four against free atoms moved by at most 0.09 eV (2%). Heaped less flat moved by at most 0.11 eV (10% of its mean size), but for one case whose new search missed the lowest heap, by 2.0 eV."], "members": [{"member": "2 atoms", "note": "Its own record lists doubts.", "PBEsol": -1.26, "r²SCAN+rVV10": -1.33, "RPBE": -1.55}, {"member": "3 atoms", "note": "Its own record lists doubts.", "PBEsol": -1.3, "r²SCAN+rVV10": -1.38, "RPBE": -1.56}, {"member": "4 atoms", "note": "Its own record lists doubts.", "PBEsol": -1.31, "r²SCAN+rVV10": -1.4, "RPBE": -1.55}, {"member": "5 atoms", "note": "Its own record lists doubts.", "PBEsol": -1.31, "r²SCAN+rVV10": -1.4, "RPBE": -1.55}, {"member": "6 atoms", "note": "Its own record lists doubts.", "PBEsol": -1.26, "r²SCAN+rVV10": -1.31, "RPBE": -1.41}], "agreement": {"margin": 0.04, "all methods": {"on_each_member's_sign": {"agree": 5, "disagree": 0}, "on_each_pair's_order": {"agree": 2, "disagree": 0, "too_close_to_tell": 8}}, "r²SCAN+rVV10 against PBEsol": {"on_each_member's_sign": {"agree": 5, "disagree": 0}, "on_each_pair's_order": {"agree": 4, "disagree": 0, "too_close_to_tell": 6}, "mean_difference": -0.076, "mean_absolute_difference_as_percent_of_the_mean_size": 5.9, "mean_absolute_difference_in_changes_between_members_as_percent_of_their_mean_size": null}, "RPBE against PBEsol": {"on_each_member's_sign": {"agree": 5, "disagree": 0}, "on_each_pair's_order": {"agree": 2, "disagree": 0, "too_close_to_tell": 8}, "mean_difference": -0.236, "mean_absolute_difference_as_percent_of_the_mean_size": 18.3, "mean_absolute_difference_in_changes_between_members_as_percent_of_their_mean_size": null}}}, {"quantity": "heaped less flat, for the whole cluster (positive if flat is lower), in eV", "methods_and_checks": ["Slab DFT in our DFT code, on the lowest flat and heaped clusters that a search with learned potentials and DFT found. Each semilocal method relaxed those, and any hybrid's or VASP's values are single points. A positive binding is a gain. One that breaks or much stretches a bond of the slab counts as reacted, and is used only where no other was found, or where most clusters react. A cluster is heaped if an atom sits on top of others, or stands over 1.2 Å above one and clearly further from the slab, so an upright one counts. Any other is called flat, and can be tilted, puckered or even three-dimensional. Either may be a saddle. This method missed our own marks against measurements. In r²SCAN+rVV10, dimers' binding on metals had a median error of 47% (0.09 eV; always guessing the measured median gives 34%), too strong in 6 of 14, with the right sign in 10 of 11 changes over 0.1 eV. Lone atoms' binding, nearly all on metals, had a median error of 26% (0.53 eV; always guessing the measured median gives 15%), too strong in 21 of 26, with the right sign in 48 of 62 changes over 0.1 eV. Whether the flat cluster of six is the lower gave the observed wetting in 50 of 59 pairs, and wrongly said 'wets' in 9 and 'does not wet' in 0, while guessing that metals alone are wetted gets 50. No nitride, silica or passivated face was among these. The search can miss a form's lowest cluster, and the slab, its mesh or a sheet's cell can be too small. A search of twice the effort from another seed, on 25 random pairs whose surface mostly stays intact, ended over 0.1 eV lower for 8 of 129 structures and as much higher for 1 (by at most 1.2 eV, or 11% of that one's binding against free atoms). It found 6 forms that the first hadn't, and missed 3. With a denser mesh (and a metal one layer thicker) or a wider sheet, the binding per atom of 12 clusters of four against free atoms moved by at most 0.09 eV (2%). Heaped less flat moved by at most 0.11 eV (10% of its mean size), but for one case whose new search missed the lowest heap, by 2.0 eV."], "members": [{"member": "4 atoms", "note": "Its own record lists doubts.", "PBEsol": 2.42, "RPBE": 2.25}, {"member": "5 atoms", "note": "Its own record lists doubts.", "PBEsol": 2.55, "r²SCAN+rVV10": 2.74, "RPBE": 2.41}, {"member": "6 atoms", "note": "Its own record lists doubts.", "PBEsol": 2.47, "r²SCAN+rVV10": 2.54, "RPBE": 2.1}], "agreement": {"all methods": {"on_each_member's_sign": {"agree": 3, "disagree": 0}, "on_each_pair's_order": {"agree": 2, "disagree": 0, "too_close_to_tell": 1}}, "RPBE against PBEsol": {"on_each_member's_sign": {"agree": 3, "disagree": 0}, "on_each_pair's_order": {"agree": 2, "disagree": 0, "too_close_to_tell": 1}, "mean_difference": -0.227, "mean_absolute_difference_as_percent_of_the_mean_size": 9.1, "mean_absolute_difference_in_changes_between_members_as_percent_of_their_mean_size": 176.9}, "r²SCAN+rVV10 against PBEsol": {"on_each_member's_sign": {"agree": 2, "disagree": 0}, "on_each_pair's_order": {"agree": 1, "disagree": 0}, "mean_absolute_difference_as_percent_of_the_mean_size": 5.2, "mean_absolute_difference_in_changes_between_members_as_percent_of_their_mean_size": 150.0}}}]}